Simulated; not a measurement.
{"property": "nucleation of a metal on a surface: a small cluster, flat against heaped", "metal": "W", "atoms": 4, "substrate": "bare GaN(10-10)", "series": ["W clusters on bare GaN(10-10), by the number of atoms", "Clusters of 4 atoms on bare GaN(10-10), by the metal", "Clusters of 4 W atoms, by the substrate"], "slab": "The slab was cut from the bulk crystal, with 4 bilayers and a bare, relaxed back. The lowest 2 are held. Its cell has 96 atoms.", "method": "Plane-wave PAW DFT, with a dipole correction, a 2×2 k-mesh and 0.03 eV of Gaussian smearing, from which the energies are extrapolated to none. r²SCAN+rVV10 (cutoff 510 eV) chose the structures. PBEsol (510 eV) and rev-vdW-DF2 (510 eV) relaxed those again wherever they give a value, with no wider search. All are on r²SCAN+rVV10's lattice. HSE06+D3(BJ) (510 eV) gives single points on r²SCAN+rVV10's structures. In the DFT code each final energy had a search for lower electronic states with collinear spins, which doesn't try every magnetic order. There is no spin–orbit, zero-point or thermal term, and no vibrations were calculated. The free atom is in each method's lowest state, which needn't be the real atom's.", "search": "The learned potentials PET-MAD-S v1.6.0 and PET-OMat-S v1.0.0 (with D3) and a third one relaxed 490 random, grown and altered starts, and any that split or came within 4.3 Å of its periodic image was dropped. r²SCAN+rVV10 at 450 eV on a 1×1 k-mesh shifted off Γ began to relax 20 of their low structures, and went on with 4, of which 3 had the full settings. A potential also chose some of the relaxations' steps, but every structure here ends on DFT's own forces (at most 0.06 eV/Å, or 0.08 in the other relaxed methods).", "definitions": "A cluster is heaped if an atom sits on top of others, or stands over 1.2 Å above one and clearly further from the slab, so an upright one counts. Any other is called flat, and can be tilted, puckered or even three-dimensional. Either may be a saddle. One under which a bond of the slab has parted counts apart, as reacted. Reactions, alloying and defects weren't searched for. But for their difference, the energies are of the lower of flat and heaped, and a positive binding is a gain.", "known_errors": "This method missed our own marks against measurements. In r²SCAN+rVV10, dimers' binding on metals had a median error of 47% (0.09 eV; always guessing the measured median gives 34%), too strong in 6 of 14, with the right sign in 10 of 11 changes over 0.1 eV. Lone atoms' binding, nearly all on metals, had a median error of 26% (0.53 eV; always guessing the measured median gives 15%), too strong in 21 of 26, with the right sign in 48 of 62 changes over 0.1 eV. Whether the flat cluster of six is the lower gave the observed wetting in 50 of 59 pairs, and wrongly said 'wets' in 9 and 'does not wet' in 0, while guessing that metals alone are wetted gets 50. No nitride, silica or passivated face was among these. A search of twice the effort from another seed, on 25 random pairs of this sort, ended over 0.1 eV lower for 8 of 129 structures and as much higher for 1 (by at most 1.2 eV, or 11% of that one's binding against free atoms). It found 6 forms that the first hadn't, and missed 3. With a denser mesh (and a metal one layer thicker) or a wider sheet, the binding per atom of 12 clusters of four against free atoms moved by at most 0.09 eV (2%). Heaped less flat moved by at most 0.11 eV (10% of its mean size), but for one case whose new search missed the lowest heap, by 2.0 eV.", "doubts": ["Some of these results are doubtful; see the notes after them."], "note": "Its flat form's atoms differ in height by 1.0 Å, so that form isn't a level layer.", "energies_eV": {"heaped less flat, for the whole cluster (positive if flat is lower)": {"r²SCAN+rVV10": 0.95, "PBEsol": 0.53, "rev-vdW-DF2": 0.55, "HSE06+D3(BJ)": 1.02}, "binding per atom, against lone adatoms": {"r²SCAN+rVV10": 1.3, "PBEsol": 1.32, "rev-vdW-DF2": 1.09, "HSE06+D3(BJ)": 1.35}, "binding of the last atom, against a lone adatom": {"r²SCAN+rVV10": 2.18, "PBEsol": 2.11, "rev-vdW-DF2": 1.83}, "energy per atom over the bulk metal": {"r²SCAN+rVV10": 2.86, "PBEsol": 2.9, "rev-vdW-DF2": 2.68}, "binding per atom, against free atoms": {"r²SCAN+rVV10": 5.5, "PBEsol": 6.25, "rev-vdW-DF2": 6.06, "HSE06+D3(BJ)": 5.43}, "binding against two clusters, of 2 and 2 atoms": {"r²SCAN+rVV10": 2.16, "PBEsol": 2.28, "rev-vdW-DF2": 1.88, "HSE06+D3(BJ)": 2.2}}, "agreement_on_the_sign": {"heaped less flat, for the whole cluster (positive if flat is lower)": "all 4 methods agree", "binding per atom, against lone adatoms": "all 4 methods agree"}, "reacted_over_the_lowest_intact_in_r²SCAN+rVV10_eV": -1.84, "structures_in_r²SCAN+rVV10": {"surface_cell_ang": [[10.85, 0.0], [-4.94, 9.09]], "flat": {"shape": "three-dimensional", "raised_atoms": 0, "distances_between_neighbours_ang": [2.32, 2.57, 2.6, 2.61], "each_atom's_nearest_in_the_slab_ang": ["N 1.92", "N 1.90, N 1.90", "N 1.92", "Ga 2.62, Ga 2.62"], "heights_over_the_clean_slab's_highest_atom_but_H_ang": [1.71, 1.27, 1.71, 2.31], "largest_move_of_a_slab_atom_but_H_ang": 0.69, "bader_charge_e": 2.14, "atoms'_Hirshfeld_moments_muB": [0.4, 1.3, 0.4, 1.7], "moment_of_the_cell_muB": 4.0, "highest_filled_and_lowest_empty_level_on_the_mesh_from_the_vacuum_eV": [-4.6, -4.06], "binding_within_the_cluster_lifted_off_and_frozen_eV": 9.42, "binding_of_that_frozen_cluster_to_the_slab_eV": 12.56, "distance_to_its_periodic_image_ang": 5.9, "atoms_from_its_middle_ang": ["W 1.84 -0.95 -0.04", "W -1.38 2.54 -0.48", "W -0.20 -2.06 -0.04", "W -0.26 0.47 0.56"], "nearest_slab_atoms_ang": ["N -2.87 2.20 -1.60", "N -0.28 3.60 -1.60", "N 2.25 -0.88 -1.91", "N -0.49 -2.37 -1.91", "Ga -1.92 3.53 -2.81", "Ga -1.77 0.09 -1.55", "Ga 0.88 1.53 -1.55", "Ga 3.25 -2.74 -1.45", "Ga 0.52 -4.22 -1.45", "Ga 0.62 -1.15 -2.88", "N -0.29 0.52 -2.79", "Ga 3.49 0.41 -2.63", "Ga -2.25 -2.71 -2.63"]}, "heaped": {"shape": "three-dimensional", "raised_atoms": 1, "distances_between_neighbours_ang": [2.21, 2.45, 2.46, 2.46, 2.62, 2.62], "each_atom's_nearest_in_the_slab_ang": ["N 2.06", "Ga 2.99, Ga 2.99", "N 4.48", "N 2.06"], "heights_over_the_clean_slab's_highest_atom_but_H_ang": [1.75, 2.69, 4.06, 1.75], "largest_move_of_a_slab_atom_but_H_ang": 0.42, "bader_charge_e": 1.04, "atoms'_Hirshfeld_moments_muB": [0.0, 0.0, 0.0, 0.0], "moment_of_the_cell_muB": 0.0, "highest_filled_and_lowest_empty_level_on_the_mesh_from_the_vacuum_eV": [-3.98, -3.17], "binding_within_the_cluster_lifted_off_and_frozen_eV": 12.84, "binding_of_that_frozen_cluster_to_the_slab_eV": 8.2, "distance_to_its_periodic_image_ang": 8.6, "atoms_from_its_middle_ang": ["W 1.32 0.12 -0.81", "W -0.66 1.22 0.13", "W 0.16 -0.30 1.50", "W -0.83 -1.04 -0.81"], "nearest_slab_atoms_ang": ["N -0.60 -2.23 -2.48", "N 2.19 -0.71 -2.48", "Ga -2.13 0.66 -2.42", "Ga 0.61 2.14 -2.42", "Ga 0.44 -0.81 -3.48", "Ga -2.38 -2.42 -3.41", "Ga 3.32 0.68 -3.41", "N -0.46 0.85 -3.55"]}, "reacted": {"shape": "three-dimensional", "distances_between_neighbours_ang": [2.32, 2.43, 2.52, 2.87, 2.94], "each_atom's_nearest_in_the_slab_ang": ["N 1.99", "N 1.91, N 1.92, N 2.02", "Ga 2.57, Ga 2.68", "N 1.91"], "heights_over_the_clean_slab's_highest_atom_but_H_ang": [1.66, 0.01, 2.22, 1.61], "slab_bonds_parted": {"Ga–Ga": 4, "Ga–N": 3}, "largest_move_of_a_slab_atom_but_H_ang": 3.14, "bader_charge_e": 2.61, "atoms'_Hirshfeld_moments_muB": [0.0, 0.0, 0.9, 0.8], "moment_of_the_cell_muB": 2.0, "highest_filled_and_lowest_empty_level_on_the_mesh_from_the_vacuum_eV": [-4.29, -3.7], "distance_to_its_periodic_image_ang": 7.6, "atoms_from_its_middle_ang": ["W -1.18 0.72 0.28", "W -0.28 -1.54 -1.36", "W 0.59 -0.99 0.85", "W 0.87 1.81 0.24"], "nearest_slab_atoms_ang": ["N 1.46 1.49 -1.55", "N -1.30 0.06 -1.59", "N 1.35 -1.57 -2.38", "N -1.40 -3.03 -2.12", "Ga 1.07 -3.46 0.36", "Ga 2.39 -0.35 -1.04", "Ga -2.76 2.69 -1.06", "Ga -0.22 1.45 -2.49", "Ga -0.08 4.24 -1.16", "Ga 1.01 -0.95 -4.19", "Ga 2.64 2.87 -2.25", "Ga -1.78 -2.46 -4.12", "Ga -3.16 -0.21 -2.29", "Ga 2.38 -3.35 -2.24", "Ga -0.49 -4.82 -2.12", "Ga -3.25 -3.13 -1.57", "N 1.21 -4.58 -1.21"]}}, "states_in_HSE06+D3(BJ)": {"flat": {"moment_of_the_cell_muB": 4.0, "highest_filled_and_lowest_empty_level_on_the_mesh_from_the_vacuum_eV": [-4.75, -3.67]}, "heaped": {"moment_of_the_cell_muB": 0.0, "highest_filled_and_lowest_empty_level_on_the_mesh_from_the_vacuum_eV": [-4.15, -2.75]}, "clean slab": {"band_edges_from_the_vacuum_on_a_2x2_mesh_through_Gamma_eV": [-6.27, -3.46]}, "D3's_part_of_heaped_less_flat_which_can_jump_with_coordination_eV": 0.49}, "lone_adatom": {"binding_against_the_free_atom_eV": {"r²SCAN+rVV10": 4.2, "PBEsol": 4.93, "rev-vdW-DF2": 4.96, "HSE06+D3(BJ)": 4.08}, "in_r²SCAN+rVV10": {"each_atom's_nearest_in_the_slab_ang": ["N 1.91, N 1.91"], "heights_over_the_clean_slab's_highest_atom_but_H_ang": [1.18], "largest_move_of_a_slab_atom_but_H_ang": 0.72, "bader_charge_e": 1.19, "atoms'_Hirshfeld_moments_muB": [1.8], "moment_of_the_cell_muB": 2.0, "highest_filled_and_lowest_empty_level_on_the_mesh_from_the_vacuum_eV": [-4.6, -4.08]}}, "free_atom's_unpaired_electrons": {"r²SCAN+rVV10": 6.0, "PBEsol": 6.0, "rev-vdW-DF2": 6.0, "HSE06+D3(BJ)": 6.0}, "bulk_metal_cohesive_energy_eV": {"r²SCAN+rVV10": 8.35, "PBEsol": 9.14, "rev-vdW-DF2": 8.73}, "clean_slab_in_r²SCAN+rVV10": {"band_edges_from_the_vacuum_on_a_2x2_mesh_through_Gamma_eV": [-5.87, -3.91]}, "other_runs": "Those of the lone adatom, the clean slab and the other references are in this pair's record of two atoms, and each smaller cluster's in its own.", "notes_on_the_results": {"doubts": ["The lone adatom is only metastable. A separate search found one that stretches or opens a bond of the surface, and is more strongly bound by 0.66 eV in rev-vdW-DF2 (12% of its binding), 0.55 eV in PBEsol (10% of its binding) and 1.21 eV in r²SCAN+rVV10 (22% of its binding).", "With 2 and 4 W a reacted structure lies lower in r²SCAN+rVV10, so the intact ones that the energies use are only metastable."]}, "run_times": ["relaxations with a learned potential, and not DFT, 5 runs (100 atoms): 1 to 17 s each on one shared H100.", "search for a cluster's structures on the learned potential PET-MAD-S v1.6.0 (100 atoms): 811 s on 8 vCPUs (AMD EPYC).", "search for a cluster's structures on the learned potential PET-OMat-S v1.0.0 (100 atoms): 1,254 s on 8 vCPUs (AMD EPYC).", "r²SCAN+rVV10 points of a first look at a cluster, in the DFT code, 12 runs (100 atoms): 207 to 1,114 s each on 8 vCPUs (AMD EPYC, Intel Xeon).", "r²SCAN+rVV10 points of a first look at a cluster (first steps chosen on PET-MAD-S v1.6.0, corrected to them), in the DFT code, 4 runs (100 atoms): 218 to 410 s each on 8 vCPUs (AMD EPYC).", "r²SCAN+rVV10 points of a first look at a cluster (first steps chosen on PET-OMat-S v1.0.0, corrected to them), in the DFT code, 4 runs (100 atoms): 254 to 286 s each on 8 vCPUs (AMD EPYC).", "r²SCAN+rVV10 points that relax a cluster (first steps chosen on PET-OMat-S v1.0.0, corrected to them), in the DFT code (100 atoms): 95 s on 8 vCPUs (AMD EPYC).", "r²SCAN+rVV10 points that relax a cluster, in the DFT code, 2 runs (100 atoms): 37 to 58 s each on 8 vCPUs (AMD EPYC).", "r²SCAN+rVV10 points that relax a cluster (first steps chosen on PET-MAD-S v1.6.0, corrected to them), in the DFT code (100 atoms): 156 s on 8 vCPUs (AMD EPYC).", "r²SCAN+rVV10 points that relax a cluster, with the search for lower states (first steps chosen on PET-OMat-S v1.0.0, corrected to them), in the DFT code (100 atoms): 712 s on 16 vCPUs (AMD EPYC).", "r²SCAN+rVV10 points that relax a cluster, with the search for lower states, in the DFT code, 2 runs (100 atoms): 403 to 538 s each on 16 vCPUs (AMD EPYC).", "PBEsol points that relax a cluster, with the search for lower states (first steps chosen on PET-OMat-S v1.0.0, corrected to them), in the DFT code (100 atoms): 301 s on 16 vCPUs (AMD EPYC).", "rev-vdW-DF2 points that relax a cluster, with the search for lower states (first steps chosen on PET-OMat-S v1.0.0, corrected to them), in the DFT code (100 atoms): 336 s on 16 vCPUs (AMD EPYC).", "HSE06+D3(BJ) single point of a cluster on its slab, with the search for lower states, in the DFT code, 2 runs (100 atoms): 57 to 85 s each on one H200.", "r²SCAN+rVV10 single points of a cluster lifted off its slab, with the search for lower states, in the DFT code, 2 runs (4 atoms): 343 to 383 s each on 8 vCPUs (AMD EPYC, Intel Xeon).", "PBEsol points that relax a cluster, with the search for lower states, in the DFT code (100 atoms): 331 s on 16 vCPUs (Intel Xeon).", "rev-vdW-DF2 points that relax a cluster, with the search for lower states, in the DFT code (100 atoms): 861 s on 16 vCPUs (Intel Xeon)."]}